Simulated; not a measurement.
{"reaction": "Pt(CH2CHCH2)2 + N2H4 → Pt(CH2CHCH2)2(NH2)2", "what": "Oxidative addition in the gas: the metal inserts into the N–NH2 bond of N2H4.", "abbreviations": {"CH2CHCH2": "allyl"}, "about": "One reaction of two uncharged molecules in the gas. The first is a precursor for atomic layer or chemical vapour deposition, a fragment of one or the product of its earlier exchanges, and the other a co-reactant, etchant, by-product or radical that it may meet. Such reactions run where doses overlap, and are only analogues of those on a surface. The reaction was listed by rule, so the same pair may react faster in another way, and its molecules may never have been made. Each is taken as a monomer, though some, such as BH3 and many of Al's, dimerise. Formulas show which atoms are joined, and no multiple bonds.", "method": {"program": "PySCF 2.15.1, in Gaussian basis sets with density fitting. Elements beyond Kr have scalar-relativistic core potentials, and lighter ones no relativity.", "search": "The learned potential OrbMol-v2 searched each molecule's shapes, conformers and spins. It sought the path from random guesses with the bonds half made, and by drawing the free molecules together, and followed each saddle down on both sides. Isomers of one complex are taken to interconvert freely.", "structures": "The lowest few forms of each molecule and the lowest path's saddles were relaxed in ωB97X-D3(BJ), in def2-TZVP with def2-SVP on C and H. So were that path's intermediates, and the reactants' complex and the deepest one where the potential binds them by over 34 kJ/mol, in one whole spin. That functional also gave the harmonic vibrations (by finite differences), the dipoles, the Mayer bond orders and the Hirshfeld charges, whose free atoms are spherical, spin-restricted Hartree–Fock ones.", "energies": "Single points on those structures in def2-TZVPD, with no counterpoise correction. ωB97M-V is the main method, and each molecule has the spin that is lowest in it. Open shells are unrestricted, and so is a singlet saddle, pair's complex or molecule with a partly filled d shell, where ωB97X-D3(BJ) finds that lower. Those states were tested for stability only in that functional, from which the others start. The d⁰ molecules of Cr, Ru and Os were tested too, unless a doubt says otherwise, but are taken as open shells only where all four functionals prefer that by 8 kJ/mol or more, since exact exchange favours it. Other singlet molecules are restricted and untested. r²SCAN has no exact exchange, and usually puts barriers too low. Spin–orbit coupling is left out, but for the levels of free O, OH and halogen atoms, which are from separate first-order PBE0 runs in our DFT code.", "thermal_terms": "Ideal gases at 1 bar, of rigid rotors with unscaled harmonic vibrations, each in one conformer. The entropy of modes under about 100 cm⁻¹ is damped by Grimme's formula. All the methods share these terms.", "rates": "Transition-state theory from the free reactants over each saddle, with Eckart's tunnelling. That is in series with their meeting, as hard spheres 5 Å across, and with the products' parting, by detailed balance with such a meeting (or for a single product, with its falling apart at kT/h). They're forward rates, in the limit of high pressure, with any complex in a steady state. An error of 10 kJ/mol changes one eightfold at 300 °C. The shared entropies' error can be tenfold too, and isn't in the spread."}, "known_errors": ["Against measurements on small molecules, ωB97M-V missed three of our five marks. Its reaction enthalpies are off by 7 kJ/mol on average (8%) in 27 cases with no transition metal, which passed, and by 20 (24%) in 14 with one, which missed. Its 16 rates of abstraction are off threefold on average, which passed. Its 12 other rates are off twentyfold, and their changes between like cases by 106%, which missed. The worst are its only two of transition metals: Ti(NMe2)4 with NH3 is ten million times too slow, for no known reason, and Fe(CO)4 with H2, which changes spin, 20,000 times too fast. Its 20 activation energies are off by 7 kJ/mol (42%), which missed. In that order CCSD(T), which lacks that Ti case, is off by 6%, 16%, elevenfold, eightfold and 21%. Four more cases have no calculated rate. Nearly all the rates are of silanes and germanes, and none is of Mo, W, Ru, Rh or Ir, nor of an exchange between centres, a silylation, an addition to an oxo or a transfer of O.", "In 47 random cases with a rate, most of them small, a separate search from other random starts gave one over ten times higher in 1 (2%), by 300,000 times, and over ten times lower in 2.", "DFT refines only the potential's lowest saddle for a stage, unless that fails. "], "molecules": {"Pt(CH2CHCH2)2": {"spin": "singlet", "charges_e": ["Pt +0.27"], "dipole_D": 0.32, "symmetry_number": 2}, "N2H4": {"spin": "singlet", "reacting_bonds": ["N–N 1.42 Å, order 1.08"], "charges_e": ["N -0.23"], "dipole_D": 2.04, "symmetry_number": 2}, "Pt(CH2CHCH2)2(NH2)2": {"spin": "singlet", "reacting_bonds": ["Pt–N 2.06 Å, order 0.85"], "charges_e": ["Pt +0.57"], "dipole_D": 2.47, "symmetry_number": 2}}, "the_parted_bond_in_the_product": "N–N 2.93 Å, order 0.00", "reaction_enthalpy_at_298_K_kJ_mol": {"ωB97M-V": 32.9, "PW6B95-D3(BJ)": 35.1, "PBE0-D3(BJ)": 30.1, "r²SCAN-D4": -0.6, "range": "35.7 kJ/mol, 145% of their mean size", "signs": "too near zero to tell"}, "of_which_zero_point_kJ_mol": 2.2, "reaction_entropy_at_298_K_J_mol_K": -169.9, "ωB97M-V_reaction_free_energy_at_1_bar_kJ_mol": {"100 °C": 96.3, "200 °C": 112.8, "300 °C": 128.9, "400 °C": 144.7}, "paths": [{"whole_spin": "singlet", "tries": 200, "path": "The lowest found. A lower one may exist.", "stages": [{"saddle_between": "the reactants' complex and the product, by descents on the potential, whose saddle is like this one", "imaginary_mode_cm-1": "729i", "enthalpy_over_the_free_reactants_at_298_K_kJ_mol": {"ωB97M-V": 223.2, "PW6B95-D3(BJ)": 214.3, "PBE0-D3(BJ)": 211.4, "r²SCAN-D4": 173.3, "range": "49.9 kJ/mol, 24% of their mean size", "signs": "agree"}, "of_which_zero_point_kJ_mol": -5.7, "entropy_at_298_K_J_mol_K": -151.9, "parting": ["N–N 2.03 Å, order 0.57"], "forming": ["Pt–N 2.02 Å, order 0.68", "Pt–N 2.23 Å, order 0.50"], "charge_on_the_first_reactants_atoms_e": 0.0, "spin_on_them": -0.34, "structure_Å": "Pt 0.00 0.00 0.00; C -0.98 -1.45 -1.19; H -1.90 -1.74 -0.67; H -1.10 -1.28 -2.26; C 0.28 -1.97 -0.73; H 1.11 -2.05 -1.44; C 0.53 -2.05 0.66; H -0.28 -2.33 1.34; H 1.54 -2.30 0.99; C -0.86 1.66 -0.99; H -1.96 1.58 -0.88; H -0.62 1.55 -2.06; C -0.38 2.97 -0.49; H 0.62 3.28 -0.83; C -1.02 3.78 0.38; H -0.57 4.72 0.72; H -2.03 3.55 0.74; N 0.90 1.18 1.38; H 0.74 2.18 1.42; H 1.38 0.82 2.19; N -1.00 0.66 1.88; H -1.25 1.65 1.90; H -0.65 0.43 2.81"}]}], "rates": {"°C": [100, 200, 300, 400], "log10_rate_constant_cm3_per_molecule_and_s": {"ωB97M-V": [-45.5, -38.8, -34.3, -31.2], "PW6B95-D3(BJ)": [-44.2, -37.8, -33.5, -30.5], "PBE0-D3(BJ)": [-43.8, -37.5, -33.3, -30.3], "r²SCAN-D4": [-38.5, -33.3, -29.8, -27.3], "range": [7.0, 5.5, 4.5, 3.9]}, "ωB97M-V_log10_chance_per_collision": [-36.1, -29.4, -25.1, -21.9], "ωB97M-V_limited_at_300_°C_by": "a saddle", "ωB97M-V_tunnelling_factor_at_the_highest_saddle": [1.4, 1.2, 1.2, 1.1]}, "doubts": ["A single product has to lose its energy in collisions, so at a reactor's low pressure the rate can be far lower, or the product may fall apart in another way.", "Some of these results are doubtful; see the notes after them."], "notes_on_the_results": {"doubts": ["In ωB97X-D3(BJ) Pt(CH2CHCH2)2(NH2)2 has a singlet form at least 54 kJ/mol lower, in which a new C–N bond has formed, so it may not last.", "The singlet saddle mixes spins (⟨S²⟩ is 0.13 in ωB97M-V, for 0), so one determinant describes it poorly, and nothing was projected out."]}, "run_times": ["search over shapes, conformers and spins, with the learned potential OrbMol-v2, 3 runs (6 to 23 atoms): 16 to 320 s each on 4 vCPUs (AMD EPYC).", "ωB97X-D3(BJ) relaxations and vibrations, and single points in four functionals, in PySCF (17 atoms): 759 s on 8 vCPUs (AMD EPYC).", "ωB97X-D3(BJ) relaxations and vibrations, and single points in four functionals, in PySCF (6 atoms): 35 s on 4 vCPUs (AMD EPYC).", "ωB97X-D3(BJ) relaxations and vibrations, and single points in four functionals, in PySCF (23 atoms): 2,297 s on 16 vCPUs (AMD EPYC).", "search for a reaction's path, with the learned potential OrbMol-v2, 2 runs (23 atoms): 1,324 to 2,269 s each on 16 vCPUs (AMD EPYC).", "ωB97X-D3(BJ) saddle search and vibrations, and single points in four functionals, in PySCF (23 atoms): 5,033 s on 8 vCPUs (AMD EPYC).", "search for forms with the ligands in other places, with the learned potential OrbMol-v2 (23 atoms): 26 s on 4 vCPUs (Intel Xeon)."]}